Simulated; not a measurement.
{"property": "cleavage with guests", "host": "TaN", "host_structure": "WC-type", "plane": "(1 0 -1 0)", "guest": "Hf on Ta sites", "coverage": "2.95 per nm², which is 1 in 4 of the plane's own cells", "series": ["The cleavage of WC-type TaN on (1 0 -1 0), with guests on Ta sites, 1 in 4 cells", "The cleavage of WC-type TaN on (1 0 -1 0), with Hf on Ta sites"], "definition": "The guests lie in an ordered sheet at the cut. The work of separation is the energy to part the crystal at a cut, per unit area, and so is the sum of the two new faces' energies. The rigid one moves the two sides apart with no atom relaxed, and the traction is its slope with the opening. The relaxed work's change for each guest is the guest's energy on the new face less that in the crystal, which is the segregation energy in Rice and Wang's theory of embrittlement. A negative one weakens the crystal. The number of guests is fixed, as in a fast fracture, and every cell is neutral. The relaxed work takes them from their lowest form in the crystal to their lowest on a face, and the rigid one parts the crystal as it has relaxed around them. The rigid values are those of one cut. The cut one layer further along, or one that leaves the guests on the other half, can be weaker. Other defects of the same atoms in the crystal, such as an interstitial guest beside a vacancy, weren't searched, and may be lower. The z axis is the plane's normal, so a slab's upper face is (1 0 -1 0).", "method": "r²SCAN in VASP 6.6.1 (a patched build), on 40 sites that are 12.7 Å thick, in a cell of 5.87 × 6.47 Å at 63°, with about 12.5 Å of vacuum once they're apart. The learned potential PET-MAD ranked the plane's cuts, of which r²SCAN's lowest was taken, and searched the clean faces for a reconstruction in this cell. It then relaxed the guest from the faces' outermost Ta sites, and from each sort of Ta site in the crystal, in 35 relaxations. r²SCAN relaxed the lowest forms, and every value and structure here is DFT's. In the crystal the plane's lattice and the cell's lean were held, and its height relaxed on the coarser mesh, so the traction at no opening isn't quite zero. Moments were tried with the guest in the crystal and on a face. In the guest's relaxations, the host's own atoms were given moments only on a face whose clean form has some. Proposed forms in which a layer peels off were left out, since in a metastable crystal they begin another phase. So were clean faces on which the search's heat or hard shakes had put an atom on another element's site, or sunk one metal below another, which takes diffusion. The slab's middle, with 8 of its atoms, was held as in the crystal. The rest was relaxed on 16 k-points, and the energy is on 48 k-points, with Methfessel–Paxton smearing of 0.2 eV and, where its faces differ, a dipole correction. A relaxation had that only if the slab has a gap and its two vacuum levels differ by over 1 eV. The closed cell has the same points in the plane, and its cut was opened by lengthening its third vector, with fewer points along that as it opens, which can move the curve's tail by up to 3% of the work. All values are from plane waves to 600 eV and the PAW datasets Ta_sv_GW, N_GW_new and Hf_sv_GW. Stresses were corrected for the basis's Pulay stress. Moments, parallel on each face, were tried on any d elements among the atoms that lose bonds, and then also on any C or N that loses about three or more. A magnetic state is given if it's over 4 meV lower, so where moments are just setting in, a traction can be too high by a few per cent of the peak. PBEsol, RPBE and r²SCAN+rVV10 repeated the key energies, and the traction at r²SCAN's peak, as single points on its structures, strained to their own lattices, but for r²SCAN+rVV10, which is on r²SCAN's. The other functionals had the starting moments of r²SCAN's magnetic states, and tried no others. Bader's charges are from critic2. Neighbours are listed out to 2.72 Å, or to 1.22 times the nearest one's distance if that is more, and gaps are those on the k-mesh. There is no spin–orbit coupling, zero-point motion or temperature.", "known_errors": "Values of this sort haven't been checked against measurements. In a few tests, a finer k-mesh, a thicker slab or single points in a second code, our DFT code, moved a guest's change in the relaxed work by about 0.01 eV, or under 1% of its cell's work. A harder search of 9 random cases moved none by over 0.01 eV. Those forms are included, but a face, or a guest on a site, may have a lower one too. The changes in the rigid work and the traction depend far more on the guest's form, and on how it lies to the cut: with N in AlN, two equally low forms give the first as 0.0 and −1.0 eV. ", "doubts": ["Some of these results are doubtful; see the notes after them."], "change_in_the_relaxed_work_eV_per_guest": {"r2SCAN": -0.5, "PBEsol": -0.4, "RPBE": -0.42, "r2SCAN+rVV10": -0.52}, "agreement_on_that_change": "The methods agree on the sign. They span 0.12 eV, or 26% of their mean size.", "change_in_the_relaxed_work_percent": {"r2SCAN": -5.6, "PBEsol": -4.5, "RPBE": -6.7, "r2SCAN+rVV10": -4.9}, "change_in_the_rigid_work_eV_per_guest": {"r2SCAN": null, "PBEsol": -0.75, "RPBE": -0.71, "r2SCAN+rVV10": null}, "change_in_the_peak_traction_percent": {"r2SCAN": -9.5, "PBEsol": -8.8, "RPBE": -9.7, "r2SCAN+rVV10": -9.2}, "agreement_on_the_traction's_change": "The methods agree on the sign. They span 0.9 percentage points, or 10% of their mean size.", "relaxed_work_of_separation_J_per_m2": {"with_guests": {"r2SCAN": 3.93, "PBEsol": 4.01, "RPBE": 2.72, "r2SCAN+rVV10": 4.69}, "clean": {"r2SCAN": 4.17, "PBEsol": 4.2, "RPBE": 2.92, "r2SCAN+rVV10": 4.94}}, "peak_traction_GPa": {"with_guests": {"r2SCAN": 56.9, "PBEsol": 57.4, "RPBE": 50.0, "r2SCAN+rVV10": 59.0}, "clean": {"r2SCAN": 62.9, "PBEsol": 63.0, "RPBE": 55.3, "r2SCAN+rVV10": 65.0}}, "cut": {"bonds_broken_in_the_cell": "8 Ta–N of 2.23 Å", "outermost_atoms": "4 N on the upper face and 4 Ta on the lower", "gap_between_its_atomic_planes_ang": 1.7}, "perfect_crystal_r2SCAN": {"space_group": "P-6m2 (187)", "conventional_cell_to_which_the_indices_refer": {"a_ang": 2.936, "c_ang": 2.885, "gamma": 120.0}, "atoms": [{"element": "Ta", "neighbours_ang": "6 N at 2.226", "bader_charge_e": 1.64}, {"element": "N", "neighbours_ang": "6 Ta at 2.226", "bader_charge_e": -1.64}]}, "guest_in_the_crystal_r2SCAN": {"distance_from_the_cut's_middle_ang": 0.85, "neighbours_ang": "6 N at 2.258", "bader_charge_e": 1.81, "expansion_along_the_normal_ang": 0.03, "starts_on_the_coarser_mesh": [{"start": "one of the search's", "ended": "as the one given"}], "structure": {"cell_ang": [[0.0, -5.872, 0.0], [5.769, -2.936, 0.0], [0.0, -1.468, 12.748]], "atoms_ang": ["N -1.465 0.011 1.717", "Ta 0.000 -2.942 3.411", "N -1.441 -1.468 4.257", "Ta 0.000 -4.404 5.950", "N -1.442 -2.936 6.798", "Ta 0.000 -5.871 8.496", "N -1.445 -4.404 9.338", "Ta 0.000 -7.334 11.037", "N -1.441 -5.872 11.890", "Ta 2.889 -1.468 0.858", "N 1.465 0.011 1.717", "Ta 2.885 -2.936 3.401", "N 1.441 -1.468 4.257", "Ta 2.885 -4.404 5.950", "N 1.442 -2.936 6.798", "Ta 2.884 -5.872 8.494", "N 1.445 -4.404 9.338", "Ta 2.885 -7.340 11.042", "N 1.441 -5.872 11.890", "Ta 5.769 -1.468 0.848", "N 4.304 -0.011 1.717", "Ta 5.769 -2.930 3.411", "N 4.324 -1.468 4.263", "Ta 5.769 -4.403 5.948", "N 4.327 -2.936 6.798", "Ta 5.769 -5.872 8.495", "N 4.325 -4.403 9.338", "Ta 5.769 -7.345 11.037", "N 4.302 -5.872 11.875", "Ta 8.650 -1.468 0.858", "N 7.234 -0.011 1.717", "Ta 8.654 -2.936 3.401", "N 7.215 -1.468 4.263", "Ta 8.653 -4.404 5.950", "N 7.211 -2.936 6.798", "Ta 8.654 -5.872 8.494", "N 7.214 -4.403 9.338", "Ta 8.654 -7.340 11.042", "N 7.236 -5.872 11.875", "Hf 0.000 -1.468 0.848"]}}, "guest_on_a_face_r2SCAN": {"face": "lower", "height_over_the_host's_outermost_atom_ang": -0.37, "neighbours_ang": "4 N at 2.133", "bader_charge_e": 1.85, "work_function_eV": {"upper_face": 5.45, "lower_face": 3.86}, "starts_on_the_coarser_mesh": [{"start": "one of the search's", "energy_eV": 0.44, "face": "upper", "height_over_the_host's_outermost_atom_ang": -0.47, "neighbours_ang": "4 N at 2.159, 2 N at 2.404"}, {"start": "one of the search's", "ended": "as the one given"}], "structure": {"cell_ang": [[0.0, -5.872, 0.0], [5.769, -2.936, 0.0], [0.0, 0.0, 23.5]], "atoms_ang": ["N -0.028 0.033 5.988", "Ta -0.001 -2.939 8.771", "N -1.446 -1.468 9.655", "Ta 0.001 -4.403 11.335", "N -1.442 -2.935 12.183", "Ta 0.001 -5.872 13.886", "N -1.442 -4.403 14.727", "Ta 0.001 -7.339 16.485", "N -1.442 -5.871 17.085", "Ta 4.324 -1.468 6.445", "N 2.914 0.033 5.988", "Ta 2.887 -2.939 8.771", "N 1.443 -1.468 9.631", "Ta 2.885 -4.403 11.335", "N 1.443 -2.935 12.183", "Ta 2.885 -5.872 13.886", "N 1.443 -4.403 14.726", "Ta 2.885 -7.339 16.485", "N 1.443 -5.871 17.085", "Ta 7.212 -1.468 6.438", "N 5.742 -0.032 5.988", "Ta 5.768 -2.932 8.771", "N 4.332 -1.468 9.655", "Ta 5.770 -4.403 11.335", "N 4.328 -2.935 12.183", "Ta 5.770 -5.871 13.886", "N 4.328 -4.403 14.727", "Ta 5.770 -7.339 16.485", "N 4.328 -5.871 17.085", "Ta 10.100 -1.468 6.445", "N 8.683 -0.032 5.988", "Ta 8.656 -2.932 8.771", "N 7.212 -1.468 9.656", "Ta 8.654 -4.403 11.335", "N 7.212 -2.935 12.183", "Ta 8.655 -5.871 13.886", "N 7.212 -4.403 14.727", "Ta 8.654 -7.339 16.485", "N 7.212 -5.871 17.085", "Hf 1.443 -1.468 6.356"]}}, "clean_slab_r2SCAN": {"work_function_eV": {"upper_face": 5.45, "lower_face": 3.86}, "largest_move_from_the_crystal's_sites_ang": 1.84}, "rigid_opening_with_guests_r2SCAN": {"columns": ["opening_ang", "energy_J_per_m2", "traction_GPa", "largest_moment_muB"], "rows": ["0 | 0.0 | -0.04 | –", "0.25 | 0.666 | 45.4 | –", "0.45 | 1.706 | 56.2 | –", "0.53 | 2.158 | 56.9 | –", "0.65 | 2.836 | 55.8 | –", "0.9 | 4.142 | 47.8 | –", "1.4 | 5.686 | 14.6 | 0.92", "2.2 | 6.338 | 4.07 | 0.84", "apart | 6.56 | – | 0.25"]}, "rigid_opening_clean_r2SCAN": {"columns": ["opening_ang", "energy_J_per_m2", "traction_GPa", "largest_moment_muB"], "rows": ["0 | 0.0 | 0.01 | –", "0.25 | 0.727 | 50.0 | –", "0.45 | 1.879 | 62.3 | –", "0.51 | 2.256 | 62.9 | –", "0.65 | 3.128 | 60.9 | –", "0.9 | 4.535 | 50.7 | –", "1.4 | 6.119 | 12.6 | 0.72", "2.2 | 6.695 | 3.99 | 0.78", "apart | 6.938 | – | 0.2"]}, "notes_on_the_results": {"doubts": ["From either of two starts, a single point for PBEsol's value kept under half the moments of the state that it repeats, so it may be another magnetic state's.", "From either of two starts, a single point for RPBE's value kept under half the moments of the state that it repeats, so it may be another magnetic state's.", "r²SCAN gave the host's atoms at the faces moments of up to 0.2 μB, though the crystal isn't a magnet. It tends to overstate metals' magnetism.", "Even in the plane's own cell, the clean faces are a reconstruction that the search found, and which may need heat to form. Relaxed as they were cut, their work without spin is 1.98 J/m², or 48%, higher.", "In r²SCAN, with or without rVV10, the rigid cut's Ta face has several magnetic orders, and the cuts with and without the guest needn't be in the same one, so those two changes in the rigid work aren't given."]}, "run_times": ["r²SCAN relaxation of the crystal, in VASP (2 atoms): 229 s on 16 vCPUs (AMD EPYC).", "a search of cuts and their faces on the learned potential PET-MAD (10 atoms): 109 s on 16 vCPUs (AMD EPYC).", "r²SCAN relaxation of a slab, in VASP, 2 runs (10 atoms): 263 to 290 s each on 16 vCPUs (AMD EPYC).", "r²SCAN trial of moments, in VASP (10 atoms): 219 s on 16 vCPUs (AMD EPYC).", "r²SCAN relaxation of a slab, from a shake, in VASP (10 atoms): 478 s on 16 vCPUs (AMD EPYC).", "a search of faces in a wider cell on the learned potential PET-MAD (40 atoms): 562 s on 16 vCPUs (AMD EPYC).", "r²SCAN relaxation of a slab, in VASP, 3 runs (40 atoms): 622 to 2,157 s each on 32 vCPUs (AMD EPYC).", "r²SCAN trial of moments, in VASP, 4 runs (40 atoms): 750 to 1,871 s each on 32 vCPUs (AMD EPYC, Intel Xeon).", "r²SCAN relaxation of a slab, from a shake, in VASP (40 atoms): 2,639 s on 32 vCPUs (AMD EPYC).", "a search of a guest's sites on the learned potential PET-MAD (40 atoms): 60 s on 16 vCPUs (AMD EPYC).", "r²SCAN single point of the closed cell, in VASP, 3 runs (40 atoms): 424 to 1,180 s each on 32 vCPUs (AMD EPYC).", "r²SCAN single point of a slab, in VASP, 4 runs (40 atoms): 1,498 to 11,581 s each on 32 vCPUs (AMD EPYC).", "r²SCAN single point of a partly opened cut, in VASP, 14 runs (40 atoms): 965 to 5,335 s each on 32 vCPUs (AMD EPYC, Intel Xeon).", "PBEsol relaxation of the crystal, in VASP (2 atoms): 56 s on 16 vCPUs (AMD EPYC).", "PBEsol single point of the closed cell, in VASP, 2 runs (40 atoms): 699 to 881 s each on 32 vCPUs (AMD EPYC, Intel Xeon).", "PBEsol single point of a slab, in VASP, 6 runs (40 atoms): 795 to 3,223 s each on 32 vCPUs (AMD EPYC).", "PBEsol single point of a partly opened cut, in VASP, 2 runs (40 atoms): 984 to 1,237 s each on 32 vCPUs (AMD EPYC).", "RPBE relaxation of the crystal, in VASP (2 atoms): 53 s on 16 vCPUs (AMD EPYC).", "RPBE single point of the closed cell, in VASP, 2 runs (40 atoms): 761 to 881 s each on 32 vCPUs (AMD EPYC).", "RPBE single point of a slab, in VASP, 6 runs (40 atoms): 1,080 to 4,256 s each on 32 vCPUs (AMD EPYC, Intel Xeon).", "RPBE single point of a partly opened cut, in VASP, 2 runs (40 atoms): 906 to 1,215 s each on 32 vCPUs (AMD EPYC, Intel Xeon).", "r²SCAN+rVV10 single point of the closed cell, in VASP, 2 runs (40 atoms): 652 to 1,363 s each on 32 vCPUs (AMD EPYC).", "r²SCAN+rVV10 single point of a slab, in VASP, 5 runs (40 atoms): 1,770 to 21,112 s each on 32 vCPUs (AMD EPYC, Intel Xeon).", "r²SCAN+rVV10 single point of a partly opened cut, in VASP, 2 runs (40 atoms): 771 to 1,014 s each on 32 vCPUs (Intel Xeon).", "r²SCAN relaxation of the crystal with its guest, in VASP, 2 runs (40 atoms): 964 to 1,295 s each on 32 vCPUs (AMD EPYC, Intel Xeon)."]}